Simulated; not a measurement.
{"series": "Thermal ALD from Ti(N(CH3)2)2Cl2 and SiH3Cl", "what_changes": "the film or its face", "about": "These values are gathered from the members' own records, and the series may have further members that aren't given here. A pair of members is compared in the methods that have both. The methods disagree on it if two put it in opposite orders, each by more than any stated margin, and it's otherwise too close to tell if one is within that margin. Signs are counted likewise. A percentage is null where the mean size is within the margin. Agreement between methods doesn't show that they're right.", "quantities": [{"quantity": "the lowest temperature at which the precursor by itself goes on depositing its metal, or a carbide, nitride, oxide or phosphide of it, in K", "methods_and_checks": ["Our own mean-field simulations of thermal ALD on one face of the film, every 25 °C from 50 to 650 °C, with rate constants from plane-wave DFT: rev-vdW-DF2's structures and vibrations, and each functional's single points. Doses are 10 Pa of the precursor for 2 s and 100 Pa of each co-reactant for 10 s. optB88-vdW is close kin to rev-vdW-DF2, and RPBE has no dispersion, which can give a molecule a false barrier to landing. The model has only the film's own surface and buries free carbon only where a quantity says so, so it can miss the decomposition that ends a real window. It assumes that by-products never return, so that an uphill cycle can run, that a dose of Si or B limits itself, and that just one layer of a compound film can react in a cycle, and mixes freely. It also assumes that H and a co-reactant's own species don't crowd the precursor's, though in DFT's layers they do. Many windows rest on that, so a note gives rev-vdW-DF2's value with shared crowding where it differs. Each cycle has its own list of steps, whose choice can change a carbon-bearing precursor's growth hundreds of times, and decide whether there is any. A full layer can jam, since a step's products need their whole size in it, which can give a false lack of growth. Growth can be very sensitive to those sizes: making one residue 7% smaller cut one cycle's a hundredfold, and giving fragments that differ only in H their own sizes, in place of one, moved some onsets by over 200 K, in several functionals alike. Growth counts as the film's where it's near its composition, the precursor doesn't go on depositing with its residues, and no one foreign solid stays favoured, with over one atom a nm² of its foreign elements on the face, through all the doses (in unlimited growth, the precursor's) of the last cycle, or of most of the last ones where they swing. One usually is after some dose, so a real film may be impure. Growth doesn't count as self-limited where a longer dose of the precursor, or of a co-reactant with Al or Zn, was found to raise the deposit steeply, to several layers. All four functionals put every checked deposition from a halide, a carbonyl or RuO4 too far uphill, by about half of its enthalpy's mean size, so a lack of growth, or etching, may be false even where they agree. This model missed our pass mark against published processes (70% of each outcome right, and temperatures within 50 K, better than guessing their median and 75% in order). So did an earlier version, whose cases guided its changes. It ran at its own doses, on flat faces, and is fitted to no case, but wasn't built blind to any. Growth counted, self-limited or not, at any temperature that the paper tried, unless one foreign solid stayed favoured. The figures are rev-vdW-DF2's. Its new cases are too few for a pass. Of 6 processes that grew the metal, it grew it in 3, but all of those are just old cases with one more dose. In 6 that grew an oxide or a nitride, it grew no metal, but nothing else either. For 7 precursors, its temperatures of decomposition were a mean 219 K from the published ones (42% of the absolute temperature; +162 K with its sign), or 120 K (23%; +40 K) if their carbon can become graphite, against 85 K for guessing their median. Many of the published ones are only upper bounds, and one is disputed. On the old cases, which are no test of the changes, it grew the metal in 19 of the 24 that did (RPBE in 4, and rev-vdW-DF2 in 2 if every adsorbate crowds every other), and wrongly in 3 of the 11 that didn't. It was off by 78 K (16%; +58 K) in 18 lowest reported temperatures of growth, against 47 K for guessing, and by 267 K (50%; +255 K) in 8 of decomposition, or 126 K (24%; +37 K) with graphite, against 86 K. Temperatures outside 50 to 650 °C count as those ends, and without graphite 9 of the 15 precursors didn't decompose below 650 °C. Most of the processes that grew the metal burn the ligands of Ru, Rh or Ir, and none confirms the model's growth from a chloride, or of a silicide or an aluminide. The model also missed our pass mark on published processes for Co, Cu, Ni, Pt, W and four nitrides, with no silicide or aluminide among them. They were listed beforehand, but the model was then changed after runs on closely related cycles, and a few weren't calculated. In rev-vdW-DF2 it grew the metal in 13 of 15 that did (7 if every adsorbate crowds every other, and 4 in RPBE), though two of those were only a Cu precursor's own decomposition. The count stayed at 13 until more of nitrogen's steps were added, which made it 14, but that came after these results had been seen, so the gain is no test. It grew the metal in just 2 of 12 more that had been set aside as poorer tests. It grew a conducting nitride in 2 of 10 that did, and only from 450 °C. Of 28 that gave an oxide, another nitride or nothing, it wrongly grew the conductor in 11 (4 with that crowding), and nothing in 14. With O₂ or O₃ as the only co-reactant, all 12 processes of Co, Cu, Ni and W really gave oxides, but it gave the metal in 7. It was off by a mean 122 K (23% of the absolute temperature; +89 K with its sign) in 11 lowest reported temperatures of growth, most of all on the nitrides, against 79 K for guessing their median. In 11 temperatures of decomposition, many only bounds and none on Cu or Ni, it was off by 264 K (51%; +264 K), or 135 K (26%; +84 K) with graphite, against 66 K. Those figures count as 650 °C the 2 that didn't grow below that, and the 7 that didn't decompose (1 with graphite)."], "members": [{"member": "C49-TiSi₂(021)", "note": "No temperature can be given in RPBE. With shared crowding, 798 K. Any metal from the precursor by itself grows at this compound face's rates, though it would soon cover the face, so such growth may be false. The precursor's carbon has no sink in the model's main runs, so any that stays shuts the face, and limits the growth by assumption. A lack of deposition by the precursor alone, or a window's upper end, is therefore no sign that it's stable. In the other limit, if its carbon can also become graphite with no barrier, which may be too easy, the precursor alone first goes on depositing at 175 °C in rev-vdW-DF2. Only bare C atoms and chains become graphite, so any other fragments can jam the face, and delay that by over 100 K.", "rev-vdW-DF2": 548.0, "r²SCAN+rVV10": 598.0, "optB88-vdW": 548.0}, {"member": "C54-TiSi₂(111)", "note": "No temperature can be given in RPBE. Any metal from the precursor by itself grows at this compound face's rates, though it would soon cover the face, so such growth may be false. The precursor's carbon has no sink in the model's main runs, so any that stays shuts the face, and limits the growth by assumption. A lack of deposition by the precursor alone, or a window's upper end, is therefore no sign that it's stable. In the other limit, if its carbon can also become graphite with no barrier, which may be too easy, the precursor alone first goes on depositing at 225 °C in rev-vdW-DF2. Only bare C atoms and chains become graphite, so any other fragments can jam the face, and delay that by over 100 K. Near or below the simulated amounts of C*, DFT's layers rebuild the face or react, so their saturation is unsure, and a real face may go on reacting.", "rev-vdW-DF2": 523.0, "r²SCAN+rVV10": 573.0, "optB88-vdW": 548.0}, {"member": "C54-TiSi₂(131)", "note": "No temperature can be given in RPBE. With shared crowding, 823 K. Any metal from the precursor by itself grows at this compound face's rates, though it would soon cover the face, so such growth may be false. The precursor's carbon has no sink in the model's main runs, so any that stays shuts the face, and limits the growth by assumption. A lack of deposition by the precursor alone, or a window's upper end, is therefore no sign that it's stable. In the other limit, if its carbon can also become graphite with no barrier, which may be too easy, the precursor alone first goes on depositing at 500 °C in rev-vdW-DF2. Only bare C atoms and chains become graphite, so any other fragments can jam the face, and delay that by over 100 K.", "rev-vdW-DF2": 773.0, "r²SCAN+rVV10": 848.0, "optB88-vdW": 823.0}, {"member": "Ti₅Si₃(0001)", "note": "With shared crowding, 598 K. Any metal from the precursor by itself grows at this compound face's rates, though it would soon cover the face, so such growth may be false. The precursor's carbon has no sink in the model's main runs, so any that stays shuts the face, and limits the growth by assumption. A lack of deposition by the precursor alone, or a window's upper end, is therefore no sign that it's stable. In the other limit, if its carbon can also become graphite with no barrier, which may be too easy, the precursor alone first goes on depositing at 300 °C in rev-vdW-DF2. Only bare C atoms and chains become graphite, so any other fragments can jam the face, and delay that by over 100 K.", "rev-vdW-DF2": 573.0, "r²SCAN+rVV10": 623.0, "optB88-vdW": 598.0, "RPBE": 673.0}], "agreement": {"margin": 25.0, "all methods but RPBE": {"on_each_member's_sign": {"agree": 4, "disagree": 0}, "on_each_pair's_order": {"agree": 4, "disagree": 0, "too_close_to_tell": 2}}, "all methods": {"on_each_member's_sign": {"agree": 4, "disagree": 0}, "on_each_pair's_order": {"agree": 4, "disagree": 0, "too_close_to_tell": 2}}, "r²SCAN+rVV10 against rev-vdW-DF2": {"on_each_member's_sign": {"agree": 4, "disagree": 0}, "on_each_pair's_order": {"agree": 4, "disagree": 0, "too_close_to_tell": 2}, "mean_difference": 56.2, "mean_absolute_difference_as_percent_of_the_mean_size": 9.3, "mean_absolute_difference_in_changes_between_members_as_percent_of_their_mean_size": 9.7}, "optB88-vdW against rev-vdW-DF2": {"on_each_member's_sign": {"agree": 4, "disagree": 0}, "on_each_pair's_order": {"agree": 4, "disagree": 0, "too_close_to_tell": 2}, "mean_difference": 25.0, "mean_absolute_difference_as_percent_of_the_mean_size": 4.1, "mean_absolute_difference_in_changes_between_members_as_percent_of_their_mean_size": 19.4}}}, {"quantity": "the lowest temperature at which one dose of the precursor by itself leaves a C atom a nm² in broken ligands, in K", "methods_and_checks": ["Our own mean-field simulations of thermal ALD on one face of the film, every 25 °C from 50 to 650 °C, with rate constants from plane-wave DFT: rev-vdW-DF2's structures and vibrations, and each functional's single points. Doses are 10 Pa of the precursor for 2 s and 100 Pa of each co-reactant for 10 s. optB88-vdW is close kin to rev-vdW-DF2, and RPBE has no dispersion, which can give a molecule a false barrier to landing. The model has only the film's own surface and buries free carbon only where a quantity says so, so it can miss the decomposition that ends a real window. It assumes that by-products never return, so that an uphill cycle can run, that a dose of Si or B limits itself, and that just one layer of a compound film can react in a cycle, and mixes freely. It also assumes that H and a co-reactant's own species don't crowd the precursor's, though in DFT's layers they do. Many windows rest on that, so a note gives rev-vdW-DF2's value with shared crowding where it differs. Each cycle has its own list of steps, whose choice can change a carbon-bearing precursor's growth hundreds of times, and decide whether there is any. A full layer can jam, since a step's products need their whole size in it, which can give a false lack of growth. Growth can be very sensitive to those sizes: making one residue 7% smaller cut one cycle's a hundredfold, and giving fragments that differ only in H their own sizes, in place of one, moved some onsets by over 200 K, in several functionals alike. Growth counts as the film's where it's near its composition, the precursor doesn't go on depositing with its residues, and no one foreign solid stays favoured, with over one atom a nm² of its foreign elements on the face, through all the doses (in unlimited growth, the precursor's) of the last cycle, or of most of the last ones where they swing. One usually is after some dose, so a real film may be impure. Growth doesn't count as self-limited where a longer dose of the precursor, or of a co-reactant with Al or Zn, was found to raise the deposit steeply, to several layers. All four functionals put every checked deposition from a halide, a carbonyl or RuO4 too far uphill, by about half of its enthalpy's mean size, so a lack of growth, or etching, may be false even where they agree. This model missed our pass mark against published processes (70% of each outcome right, and temperatures within 50 K, better than guessing their median and 75% in order). So did an earlier version, whose cases guided its changes. It ran at its own doses, on flat faces, and is fitted to no case, but wasn't built blind to any. Growth counted, self-limited or not, at any temperature that the paper tried, unless one foreign solid stayed favoured. The figures are rev-vdW-DF2's. Its new cases are too few for a pass. Of 6 processes that grew the metal, it grew it in 3, but all of those are just old cases with one more dose. In 6 that grew an oxide or a nitride, it grew no metal, but nothing else either. For 7 precursors, its temperatures of decomposition were a mean 219 K from the published ones (42% of the absolute temperature; +162 K with its sign), or 120 K (23%; +40 K) if their carbon can become graphite, against 85 K for guessing their median. Many of the published ones are only upper bounds, and one is disputed. On the old cases, which are no test of the changes, it grew the metal in 19 of the 24 that did (RPBE in 4, and rev-vdW-DF2 in 2 if every adsorbate crowds every other), and wrongly in 3 of the 11 that didn't. It was off by 78 K (16%; +58 K) in 18 lowest reported temperatures of growth, against 47 K for guessing, and by 267 K (50%; +255 K) in 8 of decomposition, or 126 K (24%; +37 K) with graphite, against 86 K. Temperatures outside 50 to 650 °C count as those ends, and without graphite 9 of the 15 precursors didn't decompose below 650 °C. Most of the processes that grew the metal burn the ligands of Ru, Rh or Ir, and none confirms the model's growth from a chloride, or of a silicide or an aluminide. The model also missed our pass mark on published processes for Co, Cu, Ni, Pt, W and four nitrides, with no silicide or aluminide among them. They were listed beforehand, but the model was then changed after runs on closely related cycles, and a few weren't calculated. In rev-vdW-DF2 it grew the metal in 13 of 15 that did (7 if every adsorbate crowds every other, and 4 in RPBE), though two of those were only a Cu precursor's own decomposition. The count stayed at 13 until more of nitrogen's steps were added, which made it 14, but that came after these results had been seen, so the gain is no test. It grew the metal in just 2 of 12 more that had been set aside as poorer tests. It grew a conducting nitride in 2 of 10 that did, and only from 450 °C. Of 28 that gave an oxide, another nitride or nothing, it wrongly grew the conductor in 11 (4 with that crowding), and nothing in 14. With O₂ or O₃ as the only co-reactant, all 12 processes of Co, Cu, Ni and W really gave oxides, but it gave the metal in 7. It was off by a mean 122 K (23% of the absolute temperature; +89 K with its sign) in 11 lowest reported temperatures of growth, most of all on the nitrides, against 79 K for guessing their median. In 11 temperatures of decomposition, many only bounds and none on Cu or Ni, it was off by 264 K (51%; +264 K), or 135 K (26%; +84 K) with graphite, against 66 K. Those figures count as 650 °C the 2 that didn't grow below that, and the 7 that didn't decompose (1 with graphite)."], "members": [{"member": "C49-TiSi₂(021)", "note": "None up to 923 K in RPBE. Perhaps lower in rev-vdW-DF2, r²SCAN+rVV10 and optB88-vdW. Any metal from the precursor by itself grows at this compound face's rates, though it would soon cover the face, so such growth may be false. The precursor's carbon has no sink in the model's main runs, so any that stays shuts the face, and limits the growth by assumption. A lack of deposition by the precursor alone, or a window's upper end, is therefore no sign that it's stable. In the other limit, if its carbon can also become graphite with no barrier, which may be too easy, the precursor alone first goes on depositing at 175 °C in rev-vdW-DF2. Only bare C atoms and chains become graphite, so any other fragments can jam the face, and delay that by over 100 K.", "rev-vdW-DF2": 323.0, "r²SCAN+rVV10": 323.0, "optB88-vdW": 323.0}, {"member": "C54-TiSi₂(111)", "note": "None up to 923 K in RPBE. With shared crowding, 398 K. Any metal from the precursor by itself grows at this compound face's rates, though it would soon cover the face, so such growth may be false. The precursor's carbon has no sink in the model's main runs, so any that stays shuts the face, and limits the growth by assumption. A lack of deposition by the precursor alone, or a window's upper end, is therefore no sign that it's stable. In the other limit, if its carbon can also become graphite with no barrier, which may be too easy, the precursor alone first goes on depositing at 225 °C in rev-vdW-DF2. Only bare C atoms and chains become graphite, so any other fragments can jam the face, and delay that by over 100 K. Near or below the simulated amounts of C*, DFT's layers rebuild the face or react, so their saturation is unsure, and a real face may go on reacting.", "rev-vdW-DF2": 373.0, "r²SCAN+rVV10": 423.0, "optB88-vdW": 423.0}, {"member": "C54-TiSi₂(131)", "note": "Perhaps lower in rev-vdW-DF2, r²SCAN+rVV10, optB88-vdW and RPBE. Any metal from the precursor by itself grows at this compound face's rates, though it would soon cover the face, so such growth may be false. The precursor's carbon has no sink in the model's main runs, so any that stays shuts the face, and limits the growth by assumption. A lack of deposition by the precursor alone, or a window's upper end, is therefore no sign that it's stable. In the other limit, if its carbon can also become graphite with no barrier, which may be too easy, the precursor alone first goes on depositing at 500 °C in rev-vdW-DF2. Only bare C atoms and chains become graphite, so any other fragments can jam the face, and delay that by over 100 K.", "rev-vdW-DF2": 323.0, "r²SCAN+rVV10": 323.0, "optB88-vdW": 323.0, "RPBE": 323.0}, {"member": "Ti₅Si₃(0001)", "note": "Perhaps lower in rev-vdW-DF2, r²SCAN+rVV10, optB88-vdW and RPBE. Any metal from the precursor by itself grows at this compound face's rates, though it would soon cover the face, so such growth may be false. The precursor's carbon has no sink in the model's main runs, so any that stays shuts the face, and limits the growth by assumption. A lack of deposition by the precursor alone, or a window's upper end, is therefore no sign that it's stable. In the other limit, if its carbon can also become graphite with no barrier, which may be too easy, the precursor alone first goes on depositing at 300 °C in rev-vdW-DF2. Only bare C atoms and chains become graphite, so any other fragments can jam the face, and delay that by over 100 K.", "rev-vdW-DF2": 323.0, "r²SCAN+rVV10": 323.0, "optB88-vdW": 323.0, "RPBE": 323.0}], "agreement": {"margin": 25.0, "all methods but RPBE": {"on_each_member's_sign": {"agree": 4, "disagree": 0}, "on_each_pair's_order": {"agree": 3, "disagree": 0, "too_close_to_tell": 3}}, "all methods": {"on_each_member's_sign": {"agree": 4, "disagree": 0}, "on_each_pair's_order": {"agree": 3, "disagree": 0, "too_close_to_tell": 3}}, "r²SCAN+rVV10 against rev-vdW-DF2": {"on_each_member's_sign": {"agree": 4, "disagree": 0}, "on_each_pair's_order": {"agree": 3, "disagree": 0, "too_close_to_tell": 3}, "mean_difference": 12.5, "mean_absolute_difference_as_percent_of_the_mean_size": 3.7, "mean_absolute_difference_in_changes_between_members_as_percent_of_their_mean_size": null}, "optB88-vdW against rev-vdW-DF2": {"on_each_member's_sign": {"agree": 4, "disagree": 0}, "on_each_pair's_order": {"agree": 3, "disagree": 0, "too_close_to_tell": 3}, "mean_difference": 12.5, "mean_absolute_difference_as_percent_of_the_mean_size": 3.7, "mean_absolute_difference_in_changes_between_members_as_percent_of_their_mean_size": null}, "RPBE against rev-vdW-DF2": {"on_each_member's_sign": {"agree": 2, "disagree": 0}, "on_each_pair's_order": {"agree": 0, "disagree": 0, "too_close_to_tell": 1}, "mean_difference": 0.0, "mean_absolute_difference_as_percent_of_the_mean_size": 0.0, "mean_absolute_difference_in_changes_between_members_as_percent_of_their_mean_size": null}}}, {"quantity": "the lowest temperature at which the precursor by itself goes on depositing if its carbon can also become graphite with no barrier, in K", "methods_and_checks": ["Our own mean-field simulations of thermal ALD on one face of the film, every 25 °C from 50 to 650 °C, with rate constants from plane-wave DFT: rev-vdW-DF2's structures and vibrations, and each functional's single points. Doses are 10 Pa of the precursor for 2 s and 100 Pa of each co-reactant for 10 s. optB88-vdW is close kin to rev-vdW-DF2, and RPBE has no dispersion, which can give a molecule a false barrier to landing. The model has only the film's own surface and buries free carbon only where a quantity says so, so it can miss the decomposition that ends a real window. It assumes that by-products never return, so that an uphill cycle can run, that a dose of Si or B limits itself, and that just one layer of a compound film can react in a cycle, and mixes freely. It also assumes that H and a co-reactant's own species don't crowd the precursor's, though in DFT's layers they do. Many windows rest on that, so a note gives rev-vdW-DF2's value with shared crowding where it differs. Each cycle has its own list of steps, whose choice can change a carbon-bearing precursor's growth hundreds of times, and decide whether there is any. A full layer can jam, since a step's products need their whole size in it, which can give a false lack of growth. Growth can be very sensitive to those sizes: making one residue 7% smaller cut one cycle's a hundredfold, and giving fragments that differ only in H their own sizes, in place of one, moved some onsets by over 200 K, in several functionals alike. Growth counts as the film's where it's near its composition, the precursor doesn't go on depositing with its residues, and no one foreign solid stays favoured, with over one atom a nm² of its foreign elements on the face, through all the doses (in unlimited growth, the precursor's) of the last cycle, or of most of the last ones where they swing. One usually is after some dose, so a real film may be impure. Growth doesn't count as self-limited where a longer dose of the precursor, or of a co-reactant with Al or Zn, was found to raise the deposit steeply, to several layers. All four functionals put every checked deposition from a halide, a carbonyl or RuO4 too far uphill, by about half of its enthalpy's mean size, so a lack of growth, or etching, may be false even where they agree. This model missed our pass mark against published processes (70% of each outcome right, and temperatures within 50 K, better than guessing their median and 75% in order). So did an earlier version, whose cases guided its changes. It ran at its own doses, on flat faces, and is fitted to no case, but wasn't built blind to any. Growth counted, self-limited or not, at any temperature that the paper tried, unless one foreign solid stayed favoured. The figures are rev-vdW-DF2's. Its new cases are too few for a pass. Of 6 processes that grew the metal, it grew it in 3, but all of those are just old cases with one more dose. In 6 that grew an oxide or a nitride, it grew no metal, but nothing else either. For 7 precursors, its temperatures of decomposition were a mean 219 K from the published ones (42% of the absolute temperature; +162 K with its sign), or 120 K (23%; +40 K) if their carbon can become graphite, against 85 K for guessing their median. Many of the published ones are only upper bounds, and one is disputed. On the old cases, which are no test of the changes, it grew the metal in 19 of the 24 that did (RPBE in 4, and rev-vdW-DF2 in 2 if every adsorbate crowds every other), and wrongly in 3 of the 11 that didn't. It was off by 78 K (16%; +58 K) in 18 lowest reported temperatures of growth, against 47 K for guessing, and by 267 K (50%; +255 K) in 8 of decomposition, or 126 K (24%; +37 K) with graphite, against 86 K. Temperatures outside 50 to 650 °C count as those ends, and without graphite 9 of the 15 precursors didn't decompose below 650 °C. Most of the processes that grew the metal burn the ligands of Ru, Rh or Ir, and none confirms the model's growth from a chloride, or of a silicide or an aluminide. The model also missed our pass mark on published processes for Co, Cu, Ni, Pt, W and four nitrides, with no silicide or aluminide among them. They were listed beforehand, but the model was then changed after runs on closely related cycles, and a few weren't calculated. In rev-vdW-DF2 it grew the metal in 13 of 15 that did (7 if every adsorbate crowds every other, and 4 in RPBE), though two of those were only a Cu precursor's own decomposition. The count stayed at 13 until more of nitrogen's steps were added, which made it 14, but that came after these results had been seen, so the gain is no test. It grew the metal in just 2 of 12 more that had been set aside as poorer tests. It grew a conducting nitride in 2 of 10 that did, and only from 450 °C. Of 28 that gave an oxide, another nitride or nothing, it wrongly grew the conductor in 11 (4 with that crowding), and nothing in 14. With O₂ or O₃ as the only co-reactant, all 12 processes of Co, Cu, Ni and W really gave oxides, but it gave the metal in 7. It was off by a mean 122 K (23% of the absolute temperature; +89 K with its sign) in 11 lowest reported temperatures of growth, most of all on the nitrides, against 79 K for guessing their median. In 11 temperatures of decomposition, many only bounds and none on Cu or Ni, it was off by 264 K (51%; +264 K), or 135 K (26%; +84 K) with graphite, against 66 K. Those figures count as 650 °C the 2 that didn't grow below that, and the 7 that didn't decompose (1 with graphite)."], "members": [{"member": "C49-TiSi₂(021)", "note": "No temperature can be given in RPBE. With shared crowding, 798 K. Any metal from the precursor by itself grows at this compound face's rates, though it would soon cover the face, so such growth may be false. The precursor's carbon has no sink in the model's main runs, so any that stays shuts the face, and limits the growth by assumption. A lack of deposition by the precursor alone, or a window's upper end, is therefore no sign that it's stable. In the other limit, if its carbon can also become graphite with no barrier, which may be too easy, the precursor alone first goes on depositing at 175 °C in rev-vdW-DF2. Only bare C atoms and chains become graphite, so any other fragments can jam the face, and delay that by over 100 K.", "rev-vdW-DF2": 448.0, "r²SCAN+rVV10": 548.0, "optB88-vdW": 523.0}, {"member": "C54-TiSi₂(111)", "note": "No temperature can be given in RPBE. Any metal from the precursor by itself grows at this compound face's rates, though it would soon cover the face, so such growth may be false. The precursor's carbon has no sink in the model's main runs, so any that stays shuts the face, and limits the growth by assumption. A lack of deposition by the precursor alone, or a window's upper end, is therefore no sign that it's stable. In the other limit, if its carbon can also become graphite with no barrier, which may be too easy, the precursor alone first goes on depositing at 225 °C in rev-vdW-DF2. Only bare C atoms and chains become graphite, so any other fragments can jam the face, and delay that by over 100 K. Near or below the simulated amounts of C*, DFT's layers rebuild the face or react, so their saturation is unsure, and a real face may go on reacting.", "rev-vdW-DF2": 498.0, "r²SCAN+rVV10": 523.0, "optB88-vdW": 498.0}, {"member": "C54-TiSi₂(131)", "note": "No temperature can be given in RPBE. With shared crowding, 823 K. Any metal from the precursor by itself grows at this compound face's rates, though it would soon cover the face, so such growth may be false. The precursor's carbon has no sink in the model's main runs, so any that stays shuts the face, and limits the growth by assumption. A lack of deposition by the precursor alone, or a window's upper end, is therefore no sign that it's stable. In the other limit, if its carbon can also become graphite with no barrier, which may be too easy, the precursor alone first goes on depositing at 500 °C in rev-vdW-DF2. Only bare C atoms and chains become graphite, so any other fragments can jam the face, and delay that by over 100 K.", "rev-vdW-DF2": 773.0, "r²SCAN+rVV10": 773.0, "optB88-vdW": 823.0}, {"member": "Ti₅Si₃(0001)", "note": "With shared crowding, 598 K. Any metal from the precursor by itself grows at this compound face's rates, though it would soon cover the face, so such growth may be false. The precursor's carbon has no sink in the model's main runs, so any that stays shuts the face, and limits the growth by assumption. A lack of deposition by the precursor alone, or a window's upper end, is therefore no sign that it's stable. In the other limit, if its carbon can also become graphite with no barrier, which may be too easy, the precursor alone first goes on depositing at 300 °C in rev-vdW-DF2. Only bare C atoms and chains become graphite, so any other fragments can jam the face, and delay that by over 100 K.", "rev-vdW-DF2": 573.0, "r²SCAN+rVV10": 623.0, "optB88-vdW": 598.0, "RPBE": 673.0}], "agreement": {"margin": 25.0, "all methods but RPBE": {"on_each_member's_sign": {"agree": 4, "disagree": 0}, "on_each_pair's_order": {"agree": 5, "disagree": 0, "too_close_to_tell": 1}}, "all methods": {"on_each_member's_sign": {"agree": 4, "disagree": 0}, "on_each_pair's_order": {"agree": 5, "disagree": 0, "too_close_to_tell": 1}}, "r²SCAN+rVV10 against rev-vdW-DF2": {"on_each_member's_sign": {"agree": 4, "disagree": 0}, "on_each_pair's_order": {"agree": 5, "disagree": 0, "too_close_to_tell": 1}, "mean_difference": 43.8, "mean_absolute_difference_as_percent_of_the_mean_size": 7.6, "mean_absolute_difference_in_changes_between_members_as_percent_of_their_mean_size": 31.0}, "optB88-vdW against rev-vdW-DF2": {"on_each_member's_sign": {"agree": 4, "disagree": 0}, "on_each_pair's_order": {"agree": 5, "disagree": 0, "too_close_to_tell": 1}, "mean_difference": 37.5, "mean_absolute_difference_as_percent_of_the_mean_size": 6.5, "mean_absolute_difference_in_changes_between_members_as_percent_of_their_mean_size": 23.8}}}, {"quantity": "the width of the film's window of self-limited growth up to 400 °C, in K (25 for each temperature in it)", "methods_and_checks": ["Our own mean-field simulations of thermal ALD on one face of the film, every 25 °C from 50 to 650 °C, with rate constants from plane-wave DFT: rev-vdW-DF2's structures and vibrations, and each functional's single points. Doses are 10 Pa of the precursor for 2 s and 100 Pa of each co-reactant for 10 s. optB88-vdW is close kin to rev-vdW-DF2, and RPBE has no dispersion, which can give a molecule a false barrier to landing. The model has only the film's own surface and buries free carbon only where a quantity says so, so it can miss the decomposition that ends a real window. It assumes that by-products never return, so that an uphill cycle can run, that a dose of Si or B limits itself, and that just one layer of a compound film can react in a cycle, and mixes freely. It also assumes that H and a co-reactant's own species don't crowd the precursor's, though in DFT's layers they do. Many windows rest on that, so a note gives rev-vdW-DF2's value with shared crowding where it differs. Each cycle has its own list of steps, whose choice can change a carbon-bearing precursor's growth hundreds of times, and decide whether there is any. A full layer can jam, since a step's products need their whole size in it, which can give a false lack of growth. Growth can be very sensitive to those sizes: making one residue 7% smaller cut one cycle's a hundredfold, and giving fragments that differ only in H their own sizes, in place of one, moved some onsets by over 200 K, in several functionals alike. Growth counts as the film's where it's near its composition, the precursor doesn't go on depositing with its residues, and no one foreign solid stays favoured, with over one atom a nm² of its foreign elements on the face, through all the doses (in unlimited growth, the precursor's) of the last cycle, or of most of the last ones where they swing. One usually is after some dose, so a real film may be impure. Growth doesn't count as self-limited where a longer dose of the precursor, or of a co-reactant with Al or Zn, was found to raise the deposit steeply, to several layers. All four functionals put every checked deposition from a halide, a carbonyl or RuO4 too far uphill, by about half of its enthalpy's mean size, so a lack of growth, or etching, may be false even where they agree. This model missed our pass mark against published processes (70% of each outcome right, and temperatures within 50 K, better than guessing their median and 75% in order). So did an earlier version, whose cases guided its changes. It ran at its own doses, on flat faces, and is fitted to no case, but wasn't built blind to any. Growth counted, self-limited or not, at any temperature that the paper tried, unless one foreign solid stayed favoured. The figures are rev-vdW-DF2's. Its new cases are too few for a pass. Of 6 processes that grew the metal, it grew it in 3, but all of those are just old cases with one more dose. In 6 that grew an oxide or a nitride, it grew no metal, but nothing else either. For 7 precursors, its temperatures of decomposition were a mean 219 K from the published ones (42% of the absolute temperature; +162 K with its sign), or 120 K (23%; +40 K) if their carbon can become graphite, against 85 K for guessing their median. Many of the published ones are only upper bounds, and one is disputed. On the old cases, which are no test of the changes, it grew the metal in 19 of the 24 that did (RPBE in 4, and rev-vdW-DF2 in 2 if every adsorbate crowds every other), and wrongly in 3 of the 11 that didn't. It was off by 78 K (16%; +58 K) in 18 lowest reported temperatures of growth, against 47 K for guessing, and by 267 K (50%; +255 K) in 8 of decomposition, or 126 K (24%; +37 K) with graphite, against 86 K. Temperatures outside 50 to 650 °C count as those ends, and without graphite 9 of the 15 precursors didn't decompose below 650 °C. Most of the processes that grew the metal burn the ligands of Ru, Rh or Ir, and none confirms the model's growth from a chloride, or of a silicide or an aluminide. The model also missed our pass mark on published processes for Co, Cu, Ni, Pt, W and four nitrides, with no silicide or aluminide among them. They were listed beforehand, but the model was then changed after runs on closely related cycles, and a few weren't calculated. In rev-vdW-DF2 it grew the metal in 13 of 15 that did (7 if every adsorbate crowds every other, and 4 in RPBE), though two of those were only a Cu precursor's own decomposition. The count stayed at 13 until more of nitrogen's steps were added, which made it 14, but that came after these results had been seen, so the gain is no test. It grew the metal in just 2 of 12 more that had been set aside as poorer tests. It grew a conducting nitride in 2 of 10 that did, and only from 450 °C. Of 28 that gave an oxide, another nitride or nothing, it wrongly grew the conductor in 11 (4 with that crowding), and nothing in 14. With O₂ or O₃ as the only co-reactant, all 12 processes of Co, Cu, Ni and W really gave oxides, but it gave the metal in 7. It was off by a mean 122 K (23% of the absolute temperature; +89 K with its sign) in 11 lowest reported temperatures of growth, most of all on the nitrides, against 79 K for guessing their median. In 11 temperatures of decomposition, many only bounds and none on Cu or Ni, it was off by 264 K (51%; +264 K), or 135 K (26%; +84 K) with graphite, against 66 K. Those figures count as 650 °C the 2 that didn't grow below that, and the 7 that didn't decompose (1 with graphite)."], "members": [{"member": "C49-TiSi₂(021)", "note": "Any metal from the precursor by itself grows at this compound face's rates, though it would soon cover the face, so such growth may be false. The precursor's carbon has no sink in the model's main runs, so any that stays shuts the face, and limits the growth by assumption. A lack of deposition by the precursor alone, or a window's upper end, is therefore no sign that it's stable. In the other limit, if its carbon can also become graphite with no barrier, which may be too easy, the precursor alone first goes on depositing at 175 °C in rev-vdW-DF2. Only bare C atoms and chains become graphite, so any other fragments can jam the face, and delay that by over 100 K. ", "rev-vdW-DF2": 0.0, "r²SCAN+rVV10": 0.0, "optB88-vdW": 0.0, "RPBE": 0.0}, {"member": "C54-TiSi₂(111)", "note": "Any metal from the precursor by itself grows at this compound face's rates, though it would soon cover the face, so such growth may be false. The precursor's carbon has no sink in the model's main runs, so any that stays shuts the face, and limits the growth by assumption. A lack of deposition by the precursor alone, or a window's upper end, is therefore no sign that it's stable. In the other limit, if its carbon can also become graphite with no barrier, which may be too easy, the precursor alone first goes on depositing at 225 °C in rev-vdW-DF2. Only bare C atoms and chains become graphite, so any other fragments can jam the face, and delay that by over 100 K. Near or below the simulated amounts of C* and Si*, DFT's layers rebuild the face or react, so their saturation is unsure, and a real face may go on reacting.", "rev-vdW-DF2": 0.0, "r²SCAN+rVV10": 0.0, "optB88-vdW": 0.0, "RPBE": 0.0}, {"member": "C54-TiSi₂(131)", "note": "Any metal from the precursor by itself grows at this compound face's rates, though it would soon cover the face, so such growth may be false. The precursor's carbon has no sink in the model's main runs, so any that stays shuts the face, and limits the growth by assumption. A lack of deposition by the precursor alone, or a window's upper end, is therefore no sign that it's stable. In the other limit, if its carbon can also become graphite with no barrier, which may be too easy, the precursor alone first goes on depositing at 500 °C in rev-vdW-DF2. Only bare C atoms and chains become graphite, so any other fragments can jam the face, and delay that by over 100 K. Near or below the simulated amounts of Si*, DFT's layers rebuild the face or react, so their saturation is unsure, and a real face may go on reacting.", "rev-vdW-DF2": 0.0, "r²SCAN+rVV10": 0.0, "optB88-vdW": 0.0, "RPBE": 0.0}, {"member": "Ti₅Si₃(0001)", "note": "Any metal from the precursor by itself grows at this compound face's rates, though it would soon cover the face, so such growth may be false. The precursor's carbon has no sink in the model's main runs, so any that stays shuts the face, and limits the growth by assumption. A lack of deposition by the precursor alone, or a window's upper end, is therefore no sign that it's stable. In the other limit, if its carbon can also become graphite with no barrier, which may be too easy, the precursor alone first goes on depositing at 300 °C in rev-vdW-DF2. Only bare C atoms and chains become graphite, so any other fragments can jam the face, and delay that by over 100 K. At 175 to 200 °C in RPBE the cycles don't settle, but swing, and their mean is given. Such swings need the model's uniform layer, and may not be real.", "rev-vdW-DF2": 0.0, "r²SCAN+rVV10": 0.0, "optB88-vdW": 0.0, "RPBE": 0.0}], "agreement": {"margin": 25.0, "all methods but RPBE": {"on_each_member's_sign": {"agree": 0, "disagree": 0, "too_close_to_tell": 4}, "on_each_pair's_order": {"agree": 0, "disagree": 0, "too_close_to_tell": 6}}, "all methods": {"on_each_member's_sign": {"agree": 0, "disagree": 0, "too_close_to_tell": 4}, "on_each_pair's_order": {"agree": 0, "disagree": 0, "too_close_to_tell": 6}}, "r²SCAN+rVV10 against rev-vdW-DF2": {"on_each_member's_sign": {"agree": 0, "disagree": 0, "too_close_to_tell": 4}, "on_each_pair's_order": {"agree": 0, "disagree": 0, "too_close_to_tell": 6}, "mean_difference": 0.0, "mean_absolute_difference_as_percent_of_the_mean_size": null, "mean_absolute_difference_in_changes_between_members_as_percent_of_their_mean_size": null}, "optB88-vdW against rev-vdW-DF2": {"on_each_member's_sign": {"agree": 0, "disagree": 0, "too_close_to_tell": 4}, "on_each_pair's_order": {"agree": 0, "disagree": 0, "too_close_to_tell": 6}, "mean_difference": 0.0, "mean_absolute_difference_as_percent_of_the_mean_size": null, "mean_absolute_difference_in_changes_between_members_as_percent_of_their_mean_size": null}, "RPBE against rev-vdW-DF2": {"on_each_member's_sign": {"agree": 0, "disagree": 0, "too_close_to_tell": 4}, "on_each_pair's_order": {"agree": 0, "disagree": 0, "too_close_to_tell": 6}, "mean_difference": 0.0, "mean_absolute_difference_as_percent_of_the_mean_size": null, "mean_absolute_difference_in_changes_between_members_as_percent_of_their_mean_size": null}}}]}